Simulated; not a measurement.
{"material": "P6₃/mmc WS₂(0001) on R-3m Ca₂Pt₃O₈(0001)", "family": "junctions of semiconductors and insulators", "design": {"substrate": "Ca2Pt3O8", "film": "WS2", "fit": 1}, "method": "One abrupt interface between two stoichiometric slabs in vacuum, at 0 K, with the film strained to the substrate. Indices are on the axes of each space group's standard setting. Each crystal was relaxed beforehand in r²SCAN+rVV10 in VASP. The learned potential PET-MAD ranked its faces and endings, and with D3 chose the arrangement, and but for magnetic metals and some other magnets set the film's thinning and inner displacements and each slab's far face, which DFT holds as they are. r²SCAN+rVV10 in our DFT code (PAW, 480 eV, dipole correction) relaxed up to 6 Å on each side of the interface, and the same atoms of each slab alone, for up to three pairs of endings. The values are those of the pair with the highest work of separation less the cost of its two cuts, which is the potential's less what the bare slabs gain in DFT. Band edges are those of the unstrained bulk crystals in HSE06, plus any spin–orbit shift from r²SCAN in VASP, lined up by the atoms' potentials in each slab's middle, and followed to the interface along any field there.", "check_against_measurements": {"summary": "The valence offsets were compared with published measurements on 103 pairs, whatever face was measured, and the conduction offsets on 40, many of them derived from measured gaps. They were 0.91 and 0.93 eV off (root mean square). Half of the valence offsets were within 0.38 eV, but 19 missed by over 1 eV, and the worst by 3.9 eV. Sorted afterwards, those with a face that is said to be made neutral by a partly filled plane, or with a warning of a field, did no better than predicting no change, and those with a gap of over 6 eV were about 1.2 eV off. The work and the dipole are unchecked. About a fifth of the library was added after this comparison: most of its magnets, ordered alloys and semimetals, every crystal of over 24 atoms, and those with Pr, Nd or a noble gas.", "properties": {"valence offset": {"bar": "missed, with a mean error in a change of 0.92 eV, against a bar of 0.35 and 1.76 for predicting no change", "least_change_taken_as_resolved": "0.95 eV"}, "conduction offset": {"bar": "missed, with a mean error in a change of 0.70 eV, against a bar of 0.35 and 1.42 for predicting no change", "least_change_taken_as_resolved": "0.95 eV"}}}, "known_limit": "Our DFT code often warns that a k-mesh, which is shifted off Γ, lacks the crystal's symmetry. For 107 bulk crystals with that warning, the HSE06 gaps were within 0.1 eV of VASP's. Its effect on the slabs is untested.", "warnings": ["Nothing tests how far the two crystals would react in time, or whether this interface could be grown. Other faces, endings or oxygen contents can give very different values."], "caution": "Some of these results are doubtful; see the notes after them.", "substrate": {"formula": "Ca2Pt3O8", "space_group": "R-3m", "lattice_lengths_A": [6.228, 6.228, 15.309], "face": "(0001)", "cells_in_the_ending": 1, "outer_planes_before_relaxing": "Ca, O₄ at 1.2 Å, Pt₃ at 2.2 Å", "on_the_relaxed_bare_face": "each element's outermost atom lies at a depth of 0.0 Å for Ca, 0.7 Å for O and 1.8 Å for Pt", "hse06_gap_eV": 2.96, "r2scan_rvv10_gap_without_spin_orbit_coupling_eV": 1.42, "spin_orbit_coupling_included": true, "bare_ionisation_energy_eV": 4.19, "bare_electron_affinity_eV": 1.23}, "film": {"formula": "WS2", "space_group": "P6_3/mmc", "lattice_lengths_A": [3.167, 3.167, 12.419], "face": "(0001)", "cells_in_the_ending": 1, "outer_planes_before_relaxing": "S, W at 1.6 Å", "on_the_relaxed_bare_face": "each element's outermost atom lies at a depth of 0.0 Å for S and 1.6 Å for W", "note": "The lattice lengths are the unstrained crystal's, and the bare levels the strained film's.", "hse06_gap_eV": 1.5, "r2scan_rvv10_gap_without_spin_orbit_coupling_eV": 1.11, "spin_orbit_coupling_included": true, "bare_ionisation_energy_eV": 5.36, "bare_electron_affinity_eV": 3.85}, "fit": "4 cells of WS₂(0001) on 1 of Ca₂Pt₃O₈(0001), with [2-1-10] along [1-210], in 33.6 Å² and 113 atoms; the film is strained by −1.7% and −1.7% in the plane and +1.4% along its normal", "values": {"valence_offset_eV": -0.03, "conduction_offset_eV": -1.49, "work_of_separation_J_per_m2": 0.49, "shortest_distance_across_A": 3.01, "interface_dipole_eV": 1.13, "alignment": "between types I and II, as the two valence edges are nearly level"}, "standard_errors": {}, "definitions": {"valence_offset_eV": "The film's valence edge less the substrate's.", "conduction_offset_eV": "The film's conduction edge less the substrate's.", "work_of_separation_J_per_m2": "The energy to part the interface into two relaxed slabs, with the film still strained.", "shortest_distance_across_A": "The shortest distance between an atom of the substrate and one of the film.", "interface_dipole_eV": "How far joining raises the film's levels against the substrate's, from where a common vacuum level puts them."}, "search": ["the learned potential PET-MAD, with D3's dispersion, relaxed 32 placings, and has a work of separation of 0.71 J/m² for this one", "Ca₂Pt₃O₈ ends, before relaxing and in one cell of its face, in Ca, O₄ at 1.2 Å, Pt₃ at 2.2 Å", "WS₂ ends, before relaxing and in one cell of its face, in S, W at 1.6 Å"], "other_endings": [], "bonding": "shortest distance across 3.01 Å (S–Ca, the film's atom first); contacts within 1.17 times their covalent radii and 0.7 Å of both atoms' shortest: S–Ca 8.9 per nm² at 3.01 Å", "structure": {"cell_A": [[6.228, 0.0, 0.0], [-3.114, 5.393, 0.0], [0.0, 0.0, 61.44]], "symbols": "Ca O O O O Pt Pt Pt O O O O Ca Ca O O O O Pt Pt Pt O O O O Ca Ca O O O O Pt Pt Pt O O O O Ca Ca O O O O Pt Pt Pt O O O O Ca Ca O O O O Pt Pt Pt O O O O Ca S W S S W S S W S S W S S W S S W S S W S S W S S W S S W S S W S S W S S W S S W S S W S S W S", "substrate_atoms": 65, "positions_from_the_learned_potential_A": [[6.22, 0.0, 6.63], [1.75, 1.01, 7.27], [4.47, 1.02, 7.27], [3.11, 3.38, 7.27], [0.0, 3.6, 7.35], [1.56, 2.7, 8.34], [3.11, 0.01, 8.34], [4.66, 2.7, 8.34], [3.11, 1.8, 9.32], [1.4, 4.41, 9.41], [-1.4, 4.41, 9.41], [-0.0, 1.98, 9.41], [0.0, 0.0, 10.6], [-0.0, 3.6, 11.2], [1.72, 4.59, 12.35], [-1.72, 4.59, 12.35], [0.0, 1.61, 12.35], [3.11, 1.8, 12.48], [4.67, 0.9, 13.44], [3.11, 3.6, 13.44], [1.56, 0.9, 13.44], [0.0, 0.0, 14.4], [4.51, 2.6, 14.53], [1.72, 2.6, 14.53], [3.11, 0.19, 14.53], [0.0, 3.6, 15.67], [3.11, 1.8, 16.32], [-1.39, 2.79, 17.45], [1.39, 2.79, 17.45], [0.0, 5.21, 17.45], [3.11, 5.39, 17.58], [-1.56, 4.49, 18.54], [0.0, 1.8, 18.54], [1.56, 4.49, 18.54], [0.0, 3.6, 19.51], [1.39, 0.8, 19.64], [4.83, 0.8, 19.64], [3.11, 3.78, 19.64], [3.11, 1.8, 20.77], [0.0, 0.0, 21.42], [1.72, 0.99, 22.56], [4.51, 0.99, 22.56], [3.11, 3.41, 22.56], [-0.0, 3.6, 22.68], [1.56, 2.7, 23.65], [3.11, 0.0, 23.65], [-1.56, 2.7, 23.65], [3.11, 1.8, 24.61], [1.39, 4.4, 24.74], [-1.39, 4.4, 24.74], [-0.0, 1.99, 24.74], [-3.11, 5.39, 25.89], [0.0, 3.59, 26.51], [1.72, 4.58, 27.66], [-1.71, 4.58, 27.66], [0.0, 1.61, 27.66], [3.12, 1.79, 27.75], [4.67, 0.9, 28.74], [3.12, 3.59, 28.74], [1.57, 0.9, 28.74], [-3.11, 5.39, 29.73], [4.5, 2.6, 29.78], [1.73, 2.6, 29.78], [3.12, 0.19, 29.78], [0.0, 3.59, 30.62], [-0.0, 5.39, 54.81], [4.67, 0.89, 53.23], [-0.0, 5.39, 51.65], [4.67, 0.9, 48.6], [0.0, 5.39, 47.02], [4.67, 0.9, 45.44], [0.01, 5.39, 42.31], [4.68, 0.9, 40.73], [0.01, 5.39, 39.15], [0.01, 1.79, 36.14], [4.67, 0.9, 34.56], [0.01, 1.79, 32.98], [3.11, 5.39, 54.81], [1.55, 0.89, 53.23], [3.11, 5.39, 51.65], [1.56, 0.9, 48.6], [-3.11, 5.39, 47.02], [1.56, 0.9, 45.44], [-3.1, 5.39, 42.31], [1.57, 0.9, 40.73], [-3.1, 5.39, 39.15], [3.12, 1.79, 36.14], [1.57, 0.9, 34.56], [3.12, 1.79, 32.96], [1.56, 2.69, 54.81], [3.11, 3.59, 53.23], [1.55, 2.69, 51.65], [3.12, 3.59, 48.6], [1.56, 2.7, 47.02], [3.12, 3.59, 45.44], [1.57, 2.7, 42.31], [3.12, 3.59, 40.73], [1.57, 2.7, 39.15], [-1.55, 4.49, 36.14], [3.12, 3.58, 34.56], [-1.55, 4.49, 32.99], [4.67, 2.69, 54.81], [-0.0, 3.59, 53.23], [4.67, 2.69, 51.65], [0.0, 3.59, 48.6], [-1.55, 2.7, 47.02], [0.0, 3.59, 45.44], [-1.55, 2.7, 42.31], [0.01, 3.59, 40.73], [-1.55, 2.7, 39.15], [1.56, 4.49, 36.14], [0.01, 3.59, 34.57], [1.57, 4.49, 32.98]], "relaxed_positions_A": [[6.22, 0.0, 6.63], [1.75, 1.01, 7.27], [4.47, 1.02, 7.27], [3.11, 3.38, 7.27], [0.0, 3.6, 7.35], [1.56, 2.7, 8.34], [3.11, 0.01, 8.34], [4.66, 2.7, 8.34], [3.11, 1.8, 9.32], [1.4, 4.41, 9.41], [-1.4, 4.41, 9.41], [-0.0, 1.98, 9.41], [0.0, 0.0, 10.6], [-0.0, 3.6, 11.2], [1.72, 4.59, 12.35], [-1.72, 4.59, 12.35], [0.0, 1.61, 12.35], [3.11, 1.8, 12.48], [4.67, 0.9, 13.44], [3.11, 3.6, 13.44], [1.56, 0.9, 13.44], [0.0, 0.0, 14.4], [4.51, 2.6, 14.53], [1.72, 2.6, 14.53], [3.11, 0.19, 14.53], [0.0, 3.6, 15.67], [3.11, 1.8, 16.32], [-1.39, 2.79, 17.45], [1.39, 2.79, 17.45], [0.0, 5.21, 17.45], [3.11, 5.39, 17.58], [-1.56, 4.49, 18.54], [0.0, 1.8, 18.54], [1.56, 4.49, 18.54], [0.0, 3.6, 19.51], [1.39, 0.8, 19.64], [4.83, 0.8, 19.64], [3.11, 3.78, 19.64], [3.11, 1.8, 20.77], [0.0, 0.0, 21.42], [1.72, 0.99, 22.56], [4.51, 0.99, 22.56], [3.11, 3.41, 22.56], [0.0, 3.6, 22.68], [1.56, 2.7, 23.65], [3.11, 0.0, 23.65], [-1.56, 2.7, 23.65], [3.11, 1.8, 24.61], [1.39, 4.4, 24.74], [-1.39, 4.4, 24.74], [0.0, 1.99, 24.74], [-3.11, 5.39, 25.89], [0.0, 3.59, 26.51], [1.71, 4.58, 27.67], [-1.71, 4.58, 27.67], [0.0, 1.62, 27.67], [3.12, 1.8, 27.78], [4.67, 0.9, 28.75], [3.12, 3.59, 28.75], [1.57, 0.9, 28.75], [-3.11, 5.39, 29.71], [4.49, 2.59, 29.8], [1.74, 2.59, 29.8], [3.12, 0.21, 29.8], [0.0, 3.59, 30.51], [-0.01, 5.39, 54.97], [4.66, 0.89, 53.39], [-0.01, 5.39, 51.81], [4.67, 0.9, 48.75], [-0.0, 5.39, 47.17], [4.67, 0.9, 45.6], [0.0, 5.39, 42.47], [4.67, 0.9, 40.89], [0.0, 5.39, 39.31], [0.01, 1.79, 36.07], [4.66, 0.9, 34.49], [0.01, 1.78, 32.91], [3.11, 5.39, 54.97], [1.55, 0.89, 53.39], [3.1, 5.39, 51.81], [1.55, 0.9, 48.75], [-3.12, 5.39, 47.17], [1.55, 0.9, 45.6], [-3.11, 5.39, 42.47], [1.56, 0.9, 40.89], [-3.11, 5.39, 39.31], [3.12, 1.79, 36.08], [1.57, 0.9, 34.49], [3.12, 1.79, 32.88], [1.55, 2.69, 54.97], [3.1, 3.59, 53.39], [1.55, 2.69, 51.81], [3.11, 3.59, 48.75], [1.55, 2.69, 47.17], [3.11, 3.59, 45.6], [1.56, 2.69, 42.47], [3.12, 3.59, 40.89], [1.56, 2.69, 39.31], [-1.55, 4.49, 36.07], [3.12, 3.58, 34.49], [-1.56, 4.5, 32.91], [4.66, 2.69, 54.97], [-0.01, 3.59, 53.39], [4.66, 2.69, 51.81], [-0.0, 3.59, 48.75], [-1.56, 2.69, 47.17], [-0.0, 3.59, 45.6], [-1.55, 2.69, 42.47], [0.0, 3.59, 40.89], [-1.55, 2.69, 39.31], [1.56, 4.49, 36.07], [0.01, 3.59, 34.49], [1.57, 4.5, 32.91]], "largest_force_eV_per_A": 0.022}, "notes_on_the_results": {"warnings": ["The slab of Ca₂Pt₃O₈ carries a field, by which its levels are put 0.13 eV higher at the interface than in its middle. The values are less sure for that.", "The joined cell has rearranged, moving an atom of W in WS₂ by 1.8 Å, and another search could end elsewhere.", "Alone, the slab of WS₂ has rearranged, moving an atom of S by 1.8 Å, much as in the joined cell. Its bare levels are that slab's, and the work is measured against it."]}, "run_times": ["structure search with the learned potential PET-MAD and D3 (113 atoms): 287 s on 16 vCPUs (AMD EPYC).", "r²SCAN+rVV10 potentials and edges of a bulk crystal in our DFT code, 2 runs (6 to 13 atoms): 7 to 8 s each on 16 vCPUs (AMD EPYC, Intel Xeon).", "HSE06 band edges of a bulk crystal in our DFT code, 2 runs (6 to 13 atoms): 10 s each on 16 vCPUs (AMD EPYC).", "r²SCAN+rVV10 relaxation of a slab in our DFT code, 3 runs (48 to 113 atoms): 98 to 401 s each on 16 vCPUs (AMD EPYC, Intel Xeon).", "r²SCAN+rVV10 single point of a slab in our DFT code, 3 runs (48 to 113 atoms): 22 to 136 s each on 16 vCPUs (AMD EPYC, Intel Xeon)."]}